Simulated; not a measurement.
{"formula": "Tm2H4S", "space_group": "R-3m", "property": "effective masses", "method": {"name": "r²SCAN without spin–orbit coupling or phonons, as the bare bands' conductivity masses, averaged over each edge's carriers at 300 K", "program": "Our DFT code and BoltzTraP2 26.3.1", "known_error": "We have no test with 4f electrons in the core, and in our tests against HSE06 with spin–orbit coupling, r²SCAN's mean masses were 8% off for the electrons of 12 semiconductors and 13% off for the holes of nine, which were mostly too light."}, "notes": ["A carrier's mass is the harmonic mean over directions.", "The distance to the next band is the least at one k-point, among the states within 0.1 eV of the edge.", "Real 4f levels, which are left out, can lie within the gap, and then take the place of a band edge.", "Coordinates of k are in the reciprocal axes of the conventional cell.", "The remaining notes are on the crystal's structure and ground state.", "Tm is calculated as trivalent, with its 4f electrons held in the core, so their moment and levels are left out. Its PAW file is pslibrary's, regenerated with an added f projector that was set by agreement with VASP.", "Tm's empty 4f level may really lie below the conduction band, and narrow the gap.", "The gap in r²SCAN is typically 20 to 30% too narrow, by our tests."], "structure": {"cell": {"a": 3.634, "c": 20.477}, "sites": [["Tm", "6c", 0, 0, 0.2433], ["H", "6c", 0, 0, 0.1378], ["H", "6c", 0, 0, 0.4329], ["S", "3a", 0, 0, 0]], "relaxed_in": "r²SCAN", "starting_structure": "a guess, made by putting other elements into another crystal's structure, and relaxing or resizing it with learned potentials"}, "values": {"electron_mass_mₑ": 0.52, "electron_masses_by_direction_mₑ": {"in the ab plane": 0.62, "along c": 0.39}, "electron_density_of_states_mass_mₑ": 1.7, "effective_density_of_conduction_states_at_300_K_per_cm3": 5.7e+19, "conduction_bottom_at": "near k = (0.14, 0.14, 0)", "distance_to_the_next_conduction_band_eV": 0.99, "hole_mass_mₑ": 0.14, "hole_masses_by_direction_mₑ": {"in the ab plane": 0.099, "along c": 1.4}, "hole_density_of_states_mass_mₑ": 0.22, "effective_density_of_valence_states_at_300_K_per_cm3": 2.6e+18, "valence_top_at": "Γ", "distance_to_the_next_valence_band_eV": 2.17}, "ground_state": {"method": "r²SCAN", "program": "our DFT code", "energy_above_hull_meV_per_atom": 0, "magnetic_order_without_4f_moments": "none"}, "run_times": {"this_property": ["Our DFT code, r²SCAN single point with band energies, 7 runs (7 atoms, 196 k-points): from 6 s (bands at 1 k-point) to 13 s (bands at 320 k-points) on 4 vCPUs (Intel Xeon), summing to 67 s.", "BoltzTraP2, band interpolation and Boltzmann transport (7 atoms, 3 bands, 654 irreducible k-points): 33 s on 4 vCPUs (AMD EPYC).", "Together these used 6.7 vCPU-minutes."]}}